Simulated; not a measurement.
{"reaction": "Mo(C6H6)(CO)2 + CH3CH2I → Mo(C2H5)(C6H6)I(CO)2", "what": "Oxidative addition in the gas: the metal inserts into the C–I bond of CH3CH2I.", "abbreviations": {"C6H6": "benzene, C6H6"}, "about": "One reaction of two uncharged molecules in the gas. The first is a precursor for atomic layer or chemical vapour deposition, a fragment of one or the product of its earlier exchanges, and the other a co-reactant, etchant, by-product or radical that it may meet. Such reactions run where doses overlap, and are only analogues of those on a surface. The reaction was listed by rule, so the same pair may react faster in another way, and its molecules may never have been made. Each is taken as a monomer, though some, such as BH3 and many of Al's, dimerise. Formulas show which atoms are joined, and no multiple bonds.", "method": {"program": "PySCF 2.15.1, in Gaussian basis sets with density fitting. Elements beyond Kr have scalar-relativistic core potentials, and lighter ones no relativity.", "search": "The learned potential OrbMol-v2 searched each molecule's shapes, conformers and spins. It sought the path from random guesses with the bonds half made, and by drawing the free molecules together, and followed each saddle down on both sides. Isomers of one complex are taken to interconvert freely.", "structures": "The lowest few forms of each molecule and the lowest path's saddles were relaxed in ωB97X-D3(BJ), in def2-TZVP with def2-SVP on C and H. So were that path's intermediates, and the reactants' complex and the deepest one where the potential binds them by over 34 kJ/mol, in one whole spin. That functional also gave the harmonic vibrations (by finite differences), the dipoles, the Mayer bond orders and the Hirshfeld charges, whose free atoms are spherical, spin-restricted Hartree–Fock ones.", "energies": "Single points on those structures in def2-TZVPD, with no counterpoise correction. ωB97M-V is the main method, and each molecule has the spin that is lowest in it. Open shells are unrestricted, and so is a singlet saddle, pair's complex or molecule with a partly filled d shell, where ωB97X-D3(BJ) finds that lower. Those states were tested for stability only in that functional, from which the others start. The d⁰ molecules of Cr, Ru and Os were tested too, unless a doubt says otherwise, but are taken as open shells only where all four functionals prefer that by 8 kJ/mol or more, since exact exchange favours it. Other singlet molecules are restricted and untested. r²SCAN has no exact exchange, and usually puts barriers too low. Spin–orbit coupling is left out, but for the levels of free O, OH and halogen atoms, which are from separate first-order PBE0 runs in our DFT code.", "thermal_terms": "Ideal gases at 1 bar, of rigid rotors with unscaled harmonic vibrations, each in one conformer. The entropy of modes under about 100 cm⁻¹ is damped by Grimme's formula. All the methods share these terms.", "rates": "Transition-state theory from the free reactants over each saddle, with Eckart's tunnelling. That is in series with their meeting, as hard spheres 5 Å across, and with the products' parting, by detailed balance with such a meeting (or for a single product, with its falling apart at kT/h). They're forward rates, in the limit of high pressure, with any complex in a steady state. An error of 10 kJ/mol changes one eightfold at 300 °C. The shared entropies' error can be tenfold too, and isn't in the spread."}, "known_errors": ["Against measurements on small molecules, ωB97M-V missed three of our five marks. Its reaction enthalpies are off by 7 kJ/mol on average (8%) in 27 cases with no transition metal, which passed, and by 20 (24%) in 14 with one, which missed. Its 16 rates of abstraction are off threefold on average, which passed. Its 12 other rates are off twentyfold, and their changes between like cases by 106%, which missed. The worst are its only two of transition metals: Ti(NMe2)4 with NH3 is ten million times too slow, for no known reason, and Fe(CO)4 with H2, which changes spin, 20,000 times too fast. Its 20 activation energies are off by 7 kJ/mol (42%), which missed. In that order CCSD(T), which lacks that Ti case, is off by 6%, 16%, elevenfold, eightfold and 21%. Four more cases have no calculated rate. Nearly all the rates are of silanes and germanes, and none is of Mo, W, Ru, Rh or Ir, nor of an exchange between centres, a silylation, an addition to an oxo or a transfer of O.", "In 47 random cases with a rate, most of them small, a separate search from other random starts gave one over ten times higher in 1 (2%), by 300,000 times, and over ten times lower in 2.", "DFT refines only the potential's lowest saddle for a stage, unless that fails. "], "molecules": {"Mo(C6H6)(CO)2": {"spin": "singlet", "charges_e": ["Mo +0.32"], "dipole_D": 3.94, "symmetry_number": 1}, "CH3CH2I": {"spin": "singlet", "reacting_bonds": ["C–I 2.13 Å, order 1.03"], "charges_e": ["C -0.08"], "dipole_D": 1.91, "symmetry_number": 1}, "Mo(C2H5)(C6H6)I(CO)2": {"spin": "singlet", "reacting_bonds": ["Mo–C 2.30 Å, order 0.95", "Mo–I 2.79 Å, order 1.00"], "charges_e": ["Mo +0.32"], "dipole_D": 6.63, "symmetry_number": 1}}, "the_parted_bond_in_the_product": "C–I 4.71 Å, order 0.00", "reaction_enthalpy_at_298_K_kJ_mol": {"ωB97M-V": -151.9, "PW6B95-D3(BJ)": -142.6, "PBE0-D3(BJ)": -138.8, "r²SCAN-D4": -139.8, "range": "13.1 kJ/mol, 9% of their mean size", "signs": "agree"}, "of_which_zero_point_kJ_mol": 6.3, "reaction_entropy_at_298_K_J_mol_K": -184.5, "ωB97M-V_reaction_free_energy_at_1_bar_kJ_mol": {"100 °C": -82.7, "200 °C": -63.9, "300 °C": -45.4, "400 °C": -27.0}, "paths": [{"whole_spin": "singlet", "tries": 176, "path": "The lowest found. A lower one may exist.", "stages": [{"imaginary_mode_cm-1": "489i", "enthalpy_over_the_free_reactants_at_298_K_kJ_mol": {"ωB97M-V": 27.6, "PW6B95-D3(BJ)": 8.0, "PBE0-D3(BJ)": 8.8, "r²SCAN-D4": -0.1, "range": "27.7 kJ/mol, 249% of their mean size", "signs": "too near zero to tell"}, "of_which_zero_point_kJ_mol": 0.9, "entropy_at_298_K_J_mol_K": -183.8, "parting": ["C–I 2.51 Å, order 0.59"], "forming": ["Mo–C 2.82 Å, order 0.30", "Mo–I 2.80 Å, order 0.62"], "charge_on_the_first_reactants_atoms_e": -0.02, "structure_Å": "Mo 0.00 0.00 0.00; C -0.20 1.02 -2.01; H 0.60 1.15 -2.75; C -0.42 2.03 -1.03; H 0.22 2.91 -1.01; C -1.40 1.85 -0.03; H -1.55 2.60 0.75; C -2.25 0.69 -0.08; H -3.01 0.55 0.69; C -2.06 -0.29 -1.06; H -2.67 -1.19 -1.06; C -0.98 -0.16 -2.00; H -0.81 -0.93 -2.75; C 1.95 0.18 -0.07; O 3.10 0.32 -0.17; C 0.43 -1.93 -0.11; O 0.66 -3.05 -0.23; C 1.99 1.11 3.10; H 2.65 0.41 2.58; H 1.74 0.69 4.08; H 2.56 2.05 3.26; C 0.76 1.44 2.30; H 1.00 1.97 1.38; H -0.03 1.96 2.84; I -0.56 -0.66 2.66"}], "lowest_complexes_found": [{"what": "the reactants' complex", "enthalpy_over_the_free_reactants_at_298_K_kJ_mol": {"ωB97M-V": -102.6, "PW6B95-D3(BJ)": -107.2, "PBE0-D3(BJ)": -113.1, "r²SCAN-D4": -110.8, "range": "10.5 kJ/mol, 10% of their mean size", "signs": "agree"}, "entropy_at_298_K_J_mol_K": -172.1, "parting": ["C–I 2.13 Å, order 0.99"], "forming": ["Mo–C 3.90 Å, order 0.00", "Mo–I 2.74 Å, order 0.59"], "charge_on_the_first_reactants_atoms_e": -0.18}]}], "rates": {"°C": [100, 200, 300, 400], "log10_rate_constant_cm3_per_molecule_and_s": {"ωB97M-V": [-19.9, -19.0, -18.3, -17.9], "PW6B95-D3(BJ)": [-17.2, -16.8, -16.5, -16.3], "PBE0-D3(BJ)": [-17.3, -16.9, -16.6, -16.4], "r²SCAN-D4": [-16.1, -16.0, -15.8, -15.7], "range": [3.8, 3.0, 2.5, 2.2]}, "ωB97M-V_log10_chance_per_collision": [-10.2, -9.4, -8.8, -8.3], "ωB97M-V_limited_at_300_°C_by": "a saddle", "ωB97M-V_tunnelling_factor_at_the_highest_saddle": [1.2, 1.1, 1.1, 1.0]}, "doubts": ["A single product has to lose its energy in collisions, so at a reactor's low pressure the rate can be far lower, or the product may fall apart in another way.", "Only side-on paths were sought, and none by attack on the carbon's back or by radicals.", "Some of these results are doubtful; see the notes after them."], "notes_on_the_results": {"doubts": ["The product's values are for its lowest isomer, whose new ligands are 136° apart. The path may end in a higher isomer that has them side by side, and no way between the two was sought."]}, "run_times": ["search over shapes, conformers and spins, with the learned potential OrbMol-v2, 2 runs (8 to 17 atoms): 19 to 126 s each on 4 vCPUs (AMD EPYC).", "ωB97X-D3(BJ) relaxations and vibrations, and single points in four functionals, in PySCF (17 atoms): 4,476 s on 8 vCPUs (AMD EPYC).", "ωB97X-D3(BJ) relaxations and vibrations, and single points in four functionals, in PySCF (8 atoms): 100 s on 4 vCPUs (AMD EPYC).", "search over shapes, conformers and spins, with the learned potential OrbMol-v2 (25 atoms): 245 s on 16 vCPUs (AMD EPYC).", "ωB97X-D3(BJ) relaxations and vibrations, and single points in four functionals, in PySCF (25 atoms): 8,985 s on 16 vCPUs (AMD EPYC).", "search for a reaction's path, with the learned potential OrbMol-v2, 2 runs (25 atoms): 1,455 to 1,668 s each on 16 vCPUs (AMD EPYC).", "ωB97X-D3(BJ) saddle search and vibrations, and single points in four functionals, in PySCF (25 atoms): 3,656 s on 16 vCPUs (AMD EPYC).", "ωB97X-D3(BJ) relaxation of a complex, its vibrations, and single points in four functionals, in PySCF (25 atoms): 5,048 s on 16 vCPUs (AMD EPYC).", "search for forms with the ligands in other places, with the learned potential OrbMol-v2 (25 atoms): 36 s on 4 vCPUs (AMD EPYC)."]}